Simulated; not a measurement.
{"property": "segregation of a dopant, solute or vacancy to a planar fault", "host": "Ru", "host_structure": "hcp", "fault": "top of the slip by 1/3[-1 2 -1 0] on (1 0 -1 0)", "guest": "Te on a site of Ru", "series": ["Guests on sites of Ru at the top of the slip by 1/3[-1 2 -1 0] on (1 0 -1 0) in hcp Ru"], "definition": "A segregation energy is that of the cell with the guest at a site, less that with it at the reference, 10.2 Å from the fault's middle. A negative one means that the fault binds the guest. The crystal has slipped by 0.40 of the vector, where its energy is highest, so a negative one lowers the barrier to slip.", "method": "r²SCAN, with plane waves and PAW, in a fixed periodic cell of 144 sites, in which the faults lie 21 Å apart and the guest 10.1 Å from its images. The learned potential PET-MAD, which knows no charge, relaxed 15 starts, with the guest or its neighbours pushed off each site. r²SCAN relaxed every atom, from each ideal site, keeping each start's symmetry, with each atomic plane's centre held sideways. The plane waves faded out smoothly about a cutoff of 450 eV, with Gaussian smearing of 0.2 eV, and energies are taken to zero width. It was relaxed on 4×4×1 k-points, and its energy is on 6×6×2. The DFT code's search for lower electronic states ran on each final structure, on the coarser mesh, and included magnetic ones. PBEsol and RPBE repeated the main sites as single points on r²SCAN's structures, at 360 and 360 eV. The structures were scaled by 0.996 for PBEsol and 1.011 for RPBE, which brings the pure host to that functional's own volume. There is no spin–orbit coupling, and no vibration or temperature. Neighbours are listed out to 3.22 Å, or to 1.22 times the nearest one's distance if that is more.", "known_errors": "These segregation energies haven't been checked against measurements. Wider or longer cells, or denser k-meshes, moved the energies of ten substitutional solutes in nonmagnetic elemental metals by 0.005 eV (5%) on average, and at most by 0.02. Larger cells weren't tried in compounds. A search with three times the starts and no symmetry changed one of 13 cases drawn at random, none of them an interstitial, by over 0.01 eV. That was Ni in TiN, by 0.06, which can leave its site in several directions. A metal's expansion is an estimate, corrected by the finer mesh's stress and a guessed stiffness, and can differ by 0.05 Å from its relaxed structure's.", "segregation_energy_on_the_site_nearest_the_fault's_middle_eV": {"r2SCAN": -0.93, "PBEsol": -0.948, "RPBE": -0.892}, "agreement": "The methods agree on the sign. They span 0.056, or 6% of their mean size.", "sites": [{"height_ang": -0.83, "segregation_energy_eV": {"r2SCAN": -0.93, "PBEsol": -0.948, "RPBE": -0.892}, "r2SCAN": {"without_the_guest": {"neighbours_ang": "1 Ru at 2.570, 4 Ru at 2.678, 2 Ru at 2.704, 2 Ru at 2.724, 2 Ru at 2.911, 2 Ru at 3.152", "bader_charge_e": 0.0}, "neighbours_ang": "1 Ru at 2.567, 4 Ru at 2.716, 1 Ru at 2.788, 1 Ru at 2.796, 1 Ru at 2.803, 1 Ru at 2.809, 2 Ru at 3.024", "move_off_the_site_ang": 0.01, "bader_charge_e": 0.16, "segregation_on_the_coarser_mesh_eV": -0.956}}, {"height_ang": -1.73, "segregation_energy_eV": {"r2SCAN": -0.908, "PBEsol": -0.91, "RPBE": -0.847}, "r2SCAN": {"without_the_guest": {"neighbours_ang": "1 Ru at 2.570, 2 Ru at 2.589, 2 Ru at 2.639, 4 Ru at 2.678, 2 Ru at 2.704", "bader_charge_e": 0.0}, "neighbours_ang": "1 Ru at 2.590, 2 Ru at 2.669, 1 Ru at 2.731, 1 Ru at 2.737, 1 Ru at 2.751, 3 Ru at 2.768, 2 Ru at 2.805", "move_off_the_site_ang": 0.05, "bader_charge_e": 0.13, "segregation_on_the_coarser_mesh_eV": -0.946}}, {"height_ang": -3.2, "segregation_energy_eV": {"r2SCAN": -0.117}, "r2SCAN": {"without_the_guest": {"neighbours_ang": "2 Ru at 2.589, 4 Ru at 2.647, 2 Ru at 2.704, 4 Ru at 2.725", "bader_charge_e": 0.01}, "neighbours_ang": "2 Ru at 2.652, 4 Ru at 2.716, 3 Ru at 2.778, 3 Ru at 2.803", "move_off_the_site_ang": 0.02, "bader_charge_e": 0.18, "segregation_on_the_coarser_mesh_eV": -0.173}}, {"height_ang": -8.68, "segregation_energy_eV": {"r2SCAN": -0.025}, "r2SCAN": {"without_the_guest": {"neighbours_ang": "6 Ru at 2.642, 2 Ru at 2.696, 4 Ru at 2.704", "bader_charge_e": 0.0}, "neighbours_ang": "4 Ru at 2.705, 2 Ru at 2.711, 2 Ru at 2.764, 4 Ru at 2.771", "move_off_the_site_ang": 0.0, "bader_charge_e": 0.17, "segregation_on_the_coarser_mesh_eV": -0.042}}, {"height_ang": 10.25, "role": "the reference", "stands_at_eV": 0.0, "r2SCAN": {"without_the_guest": {"neighbours_ang": "6 Ru at 2.642, 6 Ru at 2.705", "bader_charge_e": 0.0}, "neighbours_ang": "4 Ru at 2.702, 2 Ru at 2.711, 2 Ru at 2.769, 2 Ru at 2.773, 2 Ru at 2.780", "move_off_the_site_ang": 0.0, "bader_charge_e": 0.16}}], "relaxation_volume_at_the_reference_from_the_cell's_pressure_r2SCAN_ang3": 6.3, "clean_fault_r2SCAN": {"energy_mJ_per_m2": 1213, "expansion_along_the_normal_ang": 0.19, "volume_for_each_site_ang3": 13.62}, "perfect_crystal_r2SCAN": {"space_group": "P6_3/mmc (194)", "unstrained_cell_to_which_the_indices_refer": {"a_ang": 2.704, "b_ang": 2.704, "c_ang": 4.263, "alpha": 90.0, "beta": 90.0, "gamma": 120.0}, "bulk_modulus_at_fixed_shape_and_sites_GPa": 338}, "structures_r2SCAN": {"about": "The atoms are those nearest the guest, in Å from it, with z along the fault's normal.", "cell_ang": [[5.409, -8.525, 0.0], [5.409, 8.525, 0.0], [0.27, 0.0, 21.272]], "at_a_height_of_-0.83_ang": ["Te 0.000 0.000 0.000", "Ru 0.257 0.000 2.554", "Ru -1.362 2.175 -0.890", "Ru 1.362 2.175 -0.889", "Ru -1.362 -2.175 -0.890", "Ru 1.362 -2.175 -0.889", "Ru -1.379 0.000 -2.423", "Ru 1.375 0.000 -2.434", "Ru 2.803 0.000 0.053", "Ru -2.809 0.000 0.035", "Ru -1.112 2.245 1.695", "Ru -1.112 -2.245 1.695", "Ru 1.649 2.192 1.700", "Ru 1.649 -2.192 1.700", "Ru -2.415 0.000 2.577", "Ru -0.001 2.130 -3.154", "Ru -0.001 -2.130 -3.154", "Ru 2.972 0.000 2.588", "Ru -0.003 4.268 0.020", "Ru -0.003 -4.268 0.020", "Ru 0.269 2.142 4.036", "Ru 0.269 -2.142 4.036", "Ru -3.783 -2.116 1.687", "Ru -3.783 2.116 1.687", "Ru -4.056 -2.134 -0.880", "Ru -4.056 2.134 -0.880", "Ru 2.707 2.137 -3.166", "Ru -2.710 -2.136 -3.165", "Ru -2.710 2.136 -3.165", "Ru 2.707 -2.137 -3.166"], "at_the_reference": ["Te 0.000 0.000 0.000", "Ru -1.380 -2.180 0.804", "Ru -1.380 2.180 0.804", "Ru 1.380 -2.180 0.804", "Ru 1.380 2.180 0.804", "Ru 0.000 -2.191 -1.596", "Ru 0.000 2.191 -1.596", "Ru -1.393 0.000 -2.392", "Ru 1.395 0.000 -2.393", "Ru 2.773 0.000 -0.009", "Ru -2.773 0.000 -0.008", "Ru 1.374 0.000 2.416", "Ru -1.375 0.000 2.418", "Ru 2.707 -2.143 -1.562", "Ru 2.707 2.143 -1.562", "Ru -2.707 -2.143 -1.562", "Ru -2.707 2.143 -1.562", "Ru 0.000 -2.137 3.137", "Ru 0.000 2.137 3.137", "Ru 0.000 4.255 0.009", "Ru 0.000 -4.255 0.009", "Ru -1.355 -2.143 -3.904", "Ru -1.355 2.143 -3.904", "Ru 1.355 -2.142 -3.904", "Ru 1.355 2.142 -3.904", "Ru -2.706 -2.137 3.145", "Ru -2.706 2.137 3.145", "Ru 2.706 -2.138 3.145", "Ru 2.706 2.138 3.145", "Ru 0.000 0.000 -4.677"]}, "run_times": ["r²SCAN relaxation of the perfect crystal, in the DFT code (2 atoms): 19 s on 8 vCPUs (AMD EPYC).", "r²SCAN single points of the perfect crystal, in the DFT code (18 atoms): 277 s on 8 vCPUs (AMD EPYC).", "r²SCAN relaxations and single points along a slip, in the DFT code (18 atoms): 1,127 s on 16 vCPUs (AMD EPYC).", "a search of a guest's sites and forms on the learned potential PET-MAD (144 atoms): 45 s on 16 vCPUs (AMD EPYC).", "r²SCAN runs of the wide cell without a guest, in the DFT code, 2 runs (144 atoms): 182 to 1,258 s each on 16 vCPUs (AMD EPYC).", "r²SCAN relaxation and single point of a guest at one site, in the DFT code, 5 runs (144 atoms): 3,541 to 4,537 s each on 16 vCPUs (AMD EPYC, Intel Xeon).", "PBEsol search for the perfect crystal's volume, in the DFT code (2 atoms): 7 s on 8 vCPUs (AMD EPYC).", "PBEsol single points on r²SCAN's structures, in the DFT code, 3 runs (144 atoms): 648 to 914 s each on 16 vCPUs (AMD EPYC, Intel Xeon).", "RPBE search for the perfect crystal's volume, in the DFT code (2 atoms): 9 s on 8 vCPUs (AMD EPYC).", "RPBE single points on r²SCAN's structures, in the DFT code, 3 runs (144 atoms): 739 to 997 s each on 16 vCPUs (AMD EPYC, Intel Xeon)."]}